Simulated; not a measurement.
{"title": "Ordered monolayers of R–PO(OH)₂ (R = octadecyl) on bare tetragonal W₂N(001), of the β-Mo₂N type, with an N-rich top layer", "method": "Plane-wave PAW DFT in VASP 6.6.1, at 0 K with no vibrations. rev-vdW-DF2 relaxed the structures, and r²SCAN+rVV10, optB88-vdW and BEEF-vdW are single points on those. The three vdW-DFs use VASP's recommended PAW datasets at 500 eV, and r²SCAN+rVV10 harder ones at 600 eV. The single points have real-space projectors, a dipole correction and on a metal a finer mesh of k-points than the relaxations. Smearing is Gaussian, of 0.15 eV on a metal and otherwise 0.03, and energies are extrapolated to none. At each density, rigid molecules with extended chains were packed from random starts, the learned potential PET-MAD-S with D3 relaxed and varied the best of those, and DFT relaxed the lowest few. The free molecule is the lowest of up to four conformers, with its chain extended. A second search on the potential began from the lowest arrangements of the heads and their protons that it had found with ethyl tails.", "known_errors": "This kind of calculation missed our marks against measured monolayers, each of which was compared at its measured density, or else at the one with the lowest energy per molecule. For 33 layers the change of work function was off by 0.5 to 0.6 eV (69 to 87%, by the functional), mostly too negative, which is about as poor as guessing one value. Only 8 of those were measured from a clean face, and there rev-vdW-DF2 was off by 0.4 eV (56%). The tilts of 22 were off by 23° (109%), mostly too large. The thicknesses of 13 were off by 18%, and the densities of 18 by 19%, both mostly too small. The energies are unchecked. A second, harder search of 55 random layers found a packing over 0.1 eV lower for 3 of them, by up to 0.3 eV (16%). It moved their changes of work function, which depend strongly on the packing, by about 0.14 eV (12%) on average, and by up to 1.6 eV. Finer k-points moved 16 layers' energies by at most 0.02 eV (0.3% on average). The layer is a perfect crystal with at most three molecules in its cell, on a flat face. So small a cell can space the heads unevenly, which overstates a layer's crowding. A real layer has disordered chains, domains and pinholes, and may rebuild the face, as thiolates do on Cu, Ag and Au by binding adatoms. The search started from the stated form of the head, with acidic protons free to move, so another form may be lower. No barrier to forming the layer, or to its falling apart, was calculated. The energies leave out the entropy that a gas loses on binding, and any solvent, so they don't by themselves say which density forms. ", "face": {"name": "bare tetragonal W₂N(001), of the β-Mo₂N type, with an N-rich top layer", "made": "The slab was cut from the bulk crystal, with 4 atomic layers. The lowest 2 are held at the bulk's places. A wide search with a learned potential then found this form, in which the second layer's N have moved up into the top one. In rev-vdW-DF2, in our DFT code and a larger cell, it's 2.9 eV per nm² lower than the relaxed cut. It keeps the lattice constants of r²SCAN+rVV10, and was relaxed again in each layer's own cell.", "caveat": "This ordered crystal is a model of the cubic phase, whose N atoms are disordered. In r²SCAN+rVV10 this slab can have weak magnetic moments, which may be an artefact of the functional. The values here are with no spin. A layer may bind the face as it was cut so much more strongly as to undo this form, which the search didn't try."}, "molecule": {"formula": "C₁₈H₃₉O₃P", "smiles": "OP(=O)(O)CCCCCCCCCCCCCCCCCC", "R": "octadecyl"}, "equation": "R–PO(OH)₂ → RPO₃H* + ½ H₂", "notation": "* marks what is on the face, and a negative energy is downhill from the clean face and the gas. A tilt is from the face's normal, and the thickness runs from the clean face's highest atom to each molecule's highest, both other than H, and is averaged over the cell's molecules. The change of work function is that of the vacuum level over the face, against that under the slab.", "layers": [{"molecules_per_nm²": 3.64, "area_per_molecule_Å²": 27.5, "molecules_in_the_cell": 2, "k_points": "5×7", "energy_of_the_equation_per_molecule_eV": {"rev-vdW-DF2": -4.67, "r²SCAN+rVV10": -5.03, "optB88-vdW": -5.38, "BEEF-vdW": -3.84}, "energy_per_area_in_rev-vdW-DF2_eV_per_nm²": -17.0, "change_of_work_function_eV": {"rev-vdW-DF2": -0.78, "r²SCAN+rVV10": -0.62, "optB88-vdW": -0.74, "BEEF-vdW": -0.67}, "work_function_of_the_clean_slab_eV": {"rev-vdW-DF2": 4.01, "r²SCAN+rVV10": 3.65, "optB88-vdW": 4.02, "BEEF-vdW": 3.97}, "tilt_of_each_tail_degrees": [52, 51], "thickness_Å": 17.6, "gauche_bonds_within_the_cell's_tails": 0, "each_molecule's_bonds_to_the_face_Å": ["O–W 2.11, O–W 2.18", "O–W 2.12, O–W 2.23"], "packings_relaxed_with_the_potential": 236, "DFT's_other_packings_above_it_eV_per_molecule": [0.14, 0.14, 0.19]}], "structure_of_one_layer": {"molecules_per_nm²": 3.64, "cell_Å": [[-3.026, 9.077, 0.0], [-6.051, 0.0, 0.0], [0.0, 0.0, 54.0]], "atoms_Å": ["W -6.05 3.03 1.00 held", "N -1.51 1.51 1.14 held", "W 0.00 0.00 1.29 held", "W -4.54 1.51 2.96 held", "N -3.03 0.00 3.10 held", "W -7.56 7.56 3.25 held", "W -6.07 -0.00 5.10", "W -2.97 6.03 5.16", "W -7.56 7.64 7.04", "W -4.51 7.46 6.99", "N -3.13 3.02 7.17", "N -2.96 6.04 7.30", "W -3.03 -0.00 1.00 held", "N -7.56 7.56 1.14 held", "W -6.05 6.05 1.29 held", "W -4.54 7.56 2.96 held", "N -3.03 6.05 3.10 held", "W -4.54 4.54 3.25 held", "W -6.05 6.04 5.10", "W -5.99 2.98 5.18", "W -4.53 4.63 7.00", "W -7.55 4.45 7.01", "N -6.15 -0.01 7.17", "N -5.92 3.03 7.27", "W -3.03 6.05 1.00 held", "N -4.54 4.54 1.14 held", "W -3.03 3.03 1.29 held", "W -1.51 4.54 2.96 held", "N -6.05 3.03 3.10 held", "W -1.51 1.51 3.25 held", "W -3.06 3.01 5.10", "W -3.00 0.00 5.18", "W -1.50 1.62 7.03", "W -4.52 1.38 7.04", "N -6.10 6.05 7.20", "N -5.91 9.05 7.27", "O -7.57 1.79 9.21", "P -7.32 3.15 9.94", "O -7.65 4.38 9.12", "O -5.80 3.17 10.40", "C -8.37 3.20 11.40", "C -8.60 4.61 11.98", "C -9.77 4.61 12.96", "C -10.10 5.99 13.53", "C -11.30 5.98 14.48", "C -11.61 7.34 15.10", "C -12.82 7.33 16.03", "C -13.07 8.68 16.70", "C -14.30 8.69 17.61", "C -14.52 10.04 18.30", "C -15.76 10.08 19.19", "C -15.99 11.42 19.87", "C -17.23 11.46 20.76", "C -17.46 12.81 21.44", "C -18.71 12.83 22.32", "C -18.94 14.17 23.03", "C -20.19 14.16 23.91", "C -20.46 15.49 24.61", "H -5.27 2.42 9.95", "H -9.34 2.80 11.04", "H -7.99 2.50 12.16", "H -7.68 4.97 12.47", "H -8.81 5.31 11.15", "H -10.66 4.22 12.44", "H -9.57 3.91 13.79", "H -9.22 6.40 14.06", "H -10.31 6.69 12.69", "H -12.19 5.61 13.93", "H -11.12 5.24 15.28", "H -10.72 7.69 15.65", "H -11.78 8.08 14.29", "H -12.68 6.55 16.81", "H -13.72 7.02 15.46", "H -13.18 9.46 15.93", "H -12.18 8.96 17.29", "H -14.20 7.90 18.38", "H -15.20 8.43 17.02", "H -13.63 10.29 18.91", "H -14.59 10.84 17.54", "H -16.66 9.82 18.58", "H -15.69 9.28 19.96", "H -16.06 12.22 19.10", "H -15.10 11.68 20.48", "H -17.16 10.67 21.53", "H -18.12 11.20 20.15", "H -16.57 13.07 22.04", "H -17.54 13.60 20.67", "H -19.59 12.59 21.71", "H -18.63 12.03 23.08", "H -19.03 14.97 22.27", "H -18.06 14.43 23.64", "H -21.07 13.88 23.29", "H -20.09 13.35 24.66", "H -19.62 15.76 25.28", "H -20.58 16.30 23.89", "H -21.38 15.44 25.22", "O -7.60 7.71 9.15", "P -7.27 8.94 10.00", "O -7.58 10.28 9.27", "O -5.75 8.96 10.46", "C -8.23 8.76 11.51", "C -8.06 9.85 12.58", "C -9.18 9.82 13.62", "C -9.30 11.11 14.43", "C -10.54 11.15 15.32", "C -10.74 12.49 16.02", "C -12.00 12.54 16.88", "C -12.24 13.90 17.55", "C -13.49 13.94 18.42", "C -13.74 15.29 19.08", "C -14.98 15.32 19.96", "C -15.23 16.67 20.64", "C -16.47 16.69 21.53", "C -16.70 18.03 22.22", "C -17.93 18.03 23.14", "C -18.17 19.37 23.83", "C -19.42 19.38 24.71", "C -19.68 20.72 25.40", "H -5.22 9.68 9.96", "H -9.28 8.70 11.18", "H -7.98 7.76 11.91", "H -7.07 9.75 13.06", "H -8.07 10.85 12.10", "H -10.14 9.65 13.09", "H -9.06 8.95 14.29", "H -8.39 11.26 15.04", "H -9.33 11.97 13.73", "H -11.43 10.93 14.70", "H -10.48 10.34 16.07", "H -9.86 12.72 16.65", "H -10.78 13.30 15.27", "H -11.95 11.75 17.65", "H -12.88 12.29 16.25", "H -12.30 14.68 16.78", "H -11.36 14.15 18.17", "H -13.43 13.15 19.19", "H -14.37 13.67 17.80", "H -12.85 15.56 19.69", "H -13.81 16.07 18.30", "H -15.87 15.05 19.35", "H -14.91 14.53 20.74", "H -15.31 17.46 19.86", "H -14.34 16.94 21.24", "H -16.39 15.89 22.29", "H -17.36 16.43 20.92", "H -15.81 18.30 22.81", "H -16.81 18.83 21.46", "H -18.82 17.76 22.54", "H -17.81 17.24 23.90", "H -18.26 20.17 23.07", "H -17.29 19.64 24.44", "H -20.30 19.11 24.09", "H -19.34 18.58 25.48", "H -18.84 20.99 26.07", "H -19.79 21.53 24.66", "H -20.60 20.70 26.01"]}, "run_times": ["rev-vdW-DF2 relaxation of a molecule in VASP, with the learned potential PET-MAD-S choosing the steps, 3 runs (61 atoms): 573 to 789 s each on 32 vCPUs (AMD EPYC).", "single points of a molecule in VASP, in rev-vdW-DF2, optB88-vdW, BEEF-vdW (61 atoms): 480 s on 32 vCPUs (AMD EPYC).", "single points of a molecule in VASP, in r²SCAN+rVV10 (61 atoms): 666 s on 32 vCPUs (Intel Xeon).", "rev-vdW-DF2 relaxation of a molecule in VASP, with the learned potential PET-MAD-S choosing the steps (2 atoms): 160 s on 8 vCPUs (AMD EPYC).", "single points of a molecule in VASP, in rev-vdW-DF2, optB88-vdW, BEEF-vdW (2 atoms): 206 s on 8 vCPUs (AMD EPYC).", "single points of a molecule in VASP, in r²SCAN+rVV10 (2 atoms): 183 s on 8 vCPUs (AMD EPYC).", "search over packings with the learned potential PET-MAD-S and D3, 6 runs (60 to 156 atoms): 462 to 3,064 s each on 32 vCPUs (AMD EPYC).", "rev-vdW-DF2 relaxation in VASP, with the learned potential PET-MAD-S choosing the steps, 4 runs (156 atoms): 6,227 to 13,748 s each on 32 vCPUs (AMD EPYC, Intel Xeon).", "rev-vdW-DF2 relaxation in VASP, with the learned potential PET-MAD-S choosing the steps, 2 runs (36 atoms): 5,529 to 5,573 s each on 16 vCPUs (AMD EPYC).", "single points in VASP, in rev-vdW-DF2, optB88-vdW, BEEF-vdW (156 atoms): 9,203 s on 32 vCPUs (AMD EPYC).", "single points in VASP, in r²SCAN+rVV10, 2 runs (36 to 156 atoms): 4,754 to 8,040 s each on 32 vCPUs (AMD EPYC, Intel Xeon).", "single points in VASP, in rev-vdW-DF2, with spin (156 atoms): 3,020 s on 32 vCPUs (Intel Xeon).", "single points in VASP, in rev-vdW-DF2, optB88-vdW, BEEF-vdW (36 atoms): 5,396 s on 16 vCPUs (Intel Xeon)."]}